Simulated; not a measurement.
{"formula": "EuAl2Te4", "space_group": "P4/nbm", "property": "Bader charges", "method": {"name": "r²SCAN+rVV10, with Bader's analysis of the density", "program": "our DFT code", "known_error": "In our tests on over 100 crystals, our DFT code's and VASP's mean charges of an element differed by 0.01 e in the median, and by about 0.3 e at most, in perchlorates, where our DFT code's match a calculation with all the electrons."}, "notes": ["A Bader charge is not an oxidation state: in a salt it's usually smaller, and in an alloy it also counts how the atoms share the space.", "Our own script averages the atoms' charges, and gives any maximum of the density on a bond between two like atoms of a non-metal or metalloid to those atoms.", "The values leave out spin–orbit coupling.", "The remaining notes are on the crystal's structure and ground state.", "r²SCAN can make the volume of a compound of divalent Eu 5% too small.", "r²SCAN puts europium's filled 4f states too high, so the real gap may be much wider than r²SCAN's.", "The ground state's two gaps alone don't show whether spin–orbit coupling has inverted the bands.", "With spin–orbit coupling a gap in r²SCAN+rVV10 is usually too narrow, unless the bands are inverted, so it needn't be nearer the real one than the gap without.", "r²SCAN+rVV10 can choose the wrong magnetic order, or give one to a crystal that really has none."], "caution": "The crystal's structure or ground state is in some doubt; see the notes after the results.", "structure": {"origin_choice": 2, "cell": {"a": 8.188, "c": 6.713}, "sites": [["Eu", "2a", 0.25, 0.25, 0], ["Al", "2c", 0.75, 0.25, 0], ["Al", "2d", 0.75, 0.25, 0.5], ["Te", "8m", 0.0748, 0.9252, 0.2488]], "relaxed_in": "r²SCAN+rVV10", "starting_structure": "a guess, made by putting other elements into another crystal's structure, and relaxing or resizing it with learned potentials"}, "values": {"mean_charges_e": {"Eu": 1.44, "Al": 1.99, "Te": -1.36}, "mean_basin_volumes_Å3": {"Eu": 23.2, "Al": 8.0, "Te": 45.8}}, "ground_state": {"method": "r²SCAN+rVV10", "program": "our DFT code", "energy_above_hull_meV_per_atom": 0, "magnetic_order": "ferromagnetic", "kind_of_order_is_decided_in_this_method": false}, "notes_on_the_results": {"notes": ["The remaining notes are on the crystal's structure and ground state.", "The magnetic order is undecided, since the lowest states are too close to rank with confidence.", "The gap depends on the order: in r²SCAN+rVV10 and on the same k-points, another state, with opposed spins and no net moment, has a gap that is 0.06 eV wider."]}, "run_times": {"this_property": ["Our DFT code, r²SCAN+rVV10 single point with Bader charges (14 atoms, 96 k-points, spin-polarised): 66 s on 16 vCPUs (Intel Xeon)."]}}